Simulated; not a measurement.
{"formula": "Mg2GaGe", "space_group": "Amm2", "property": "orbital make-up of the electronic states", "method": {"name": "r²SCAN, with Löwdin's projections of the states", "program": "our DFT code", "known_error": "In our tests on 61 crystals, our DFT code and VASP agreed within 0.05 eV on a centre and 1 point on a share nine times in ten, but another choice of orbitals often changes a share by 10 to 60% of itself, and typically moves a centre by 0.1 eV, or by 0.3 for an early metal's d and 0.7 for a metal's p."}, "notes": ["Our DFT code projects the states on free atoms' orbitals, made orthogonal by Löwdin's method, and our own script averages over energy, so counts and shares are approximate.", "A shell's centre is the mean energy of the middle 80% of its filled states, over all its element's atoms, and its marks are the means around their 10% and 90% points. Its count includes its share of the bonds, so a formally empty shell has one too.", "Energies are from the Fermi level, and states are counted down to −17 eV. A shell may have gaps between its marks, so its centre is a mean and needn't be a level. Weight in a distant band can pull a mark far out, and the centre too.", "Densities of states are of both spins, and are converged to about 5%, except beside narrow peaks and in dips. Those at the Fermi level are averaged over about 0.1 eV, so beside a steep edge they take in its tail.", "The rest of the states lies in shells that aren't named, such as most elements' outer s, or in no orbital, as between the atoms. Most metals' empty p shells aren't projected on, so their neighbours' counts and shares take in part of that weight."], "values": {"filled_shells": {"Ga 4s": {"electrons_per_atom": 1.4, "centre_eV": -6.7, "lower_mark_eV": -10.6, "upper_mark_eV": -2.3}, "Ga 4p": {"electrons_per_atom": 3.0, "centre_eV": -3.27, "lower_mark_eV": -8.3, "upper_mark_eV": -0.9}, "Ge 4s": {"electrons_per_atom": 1.5, "centre_eV": -8.87, "lower_mark_eV": -10.9, "upper_mark_eV": -3.9}, "Ge 4p": {"electrons_per_atom": 3.7, "centre_eV": -3.24, "lower_mark_eV": -6.6, "upper_mark_eV": -1.0}}, "states_at_the_fermi_level_per_eV_per_atom": 0.16, "mean_states_per_eV_per_atom_in_ranges_from_the_fermi_level": {"−1.5 to 0 eV": 0.24, "−0.3 to 0 eV": 0.17, "0 to 0.3 eV": 0.16, "0 to 1.5 eV": 0.3}, "shares_at_the_fermi_level_percent": {"Ga 4p": 41, "Ge 4p": 34, "Ga 4s": 5, "Ge 4s": 4, "the rest": 16}, "states_at_the_fermi_level_per_eV_per_atom_of_its_element": {"Ga 4s": 0.035, "Ga 4p": 0.26, "Ge 4s": 0.027, "Ge 4p": 0.22}}, "structure": {"cell": {"a": 3.981, "b": 4.135, "c": 9.574}, "sites": [["Mg", "2a", 0, 0, 0], ["Mg", "2b", 0.5, 0, 0.2707], ["Ga", "2a", 0, 0, 0.7183], ["Ge", "2b", 0.5, 0, 0.554]], "relaxed_in": "r²SCAN", "starting_structure": "a guess, made by putting other elements into a structure that a learned potential had relaxed, and scaling its cell"}, "ground_state": {"method": "r²SCAN", "program": "our DFT code", "energy_above_hull_meV_per_atom": 72, "magnetic_order": "none"}, "notes_on_the_results": {"notes": ["Within 1.5 eV of the Fermi level the density of states, per eV and atom and averaged over about 0.1 eV, is highest (0.40) at +1.25 eV. Within 1.5 eV of the Fermi level it is lowest (0.16) at +0.05 eV."]}, "run_times": {"this_property": ["Our DFT code, r²SCAN single point with density of states (4 atoms, 9×9×9 k-mesh, 17×17×17 k-mesh for the density of states): 9 s on 16 vCPUs (AMD EPYC)."]}}